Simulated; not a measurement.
{"property": "segregation of a dopant, solute or vacancy to a planar fault", "host": "ZnTe", "host_structure": "zinc-blende", "fault": "intrinsic stacking fault on (1 1 1)", "guest": "Cd on a site of Zn, neutral", "series": ["Guests on sites of Zn at the intrinsic stacking fault on (1 1 1) in zinc-blende ZnTe"], "definition": "A segregation energy is that of the cell with the guest at a site, less that with it at the reference, 13.7 Å from the fault's middle. A negative one means that the fault binds the guest. The record is for this charge alone, which needn't be the stable one.", "method": "r²SCAN, with plane waves and PAW, in a fixed periodic cell of 192 sites, in which the faults lie 28 Å apart and the guest 15.0 Å from its images. The learned potential PET-MAD, which knows no charge, relaxed 20 starts, with the guest or its neighbours pushed off each site. r²SCAN relaxed every atom, from each ideal site, shaken and without symmetry. The plane waves faded out smoothly about a cutoff of 390 eV, with Gaussian smearing of 0.01 eV, and energies are taken to zero width. The k-mesh was 2×2×1, shifted off Γ. The DFT code's search for lower electronic states ran on each final structure, and included magnetic ones. HSE06 and PBEsol repeated the main sites as single points on r²SCAN's structures, at 300 and 300 eV. The structures were scaled by 0.992 for PBEsol, which brings the pure host to that functional's own volume. There is no spin–orbit coupling, and no vibration or temperature. Neighbours are listed out to 3.23 Å, or to 1.22 times the nearest one's distance if that is more.", "known_errors": "No segregation energy has been checked against a measurement. Wider or longer cells moved ten guests' energies by 0.003 eV (3%) on average, and at most by 0.019. A search with about three times the starts, and harder shakes, changed one of 32 cases drawn at random by over 0.01 eV: an interstitial H, by 0.08. None of those guests had a lone pair.", "segregation_energy_on_the_site_nearest_the_fault's_middle_eV": {"r2SCAN": -0.023, "HSE06": -0.018, "PBEsol": -0.02}, "agreement": "The methods agree on the sign. They span 0.005, or 25% of their mean size.", "sites": [{"height_ang": 0.45, "segregation_energy_eV": {"r2SCAN": -0.023, "HSE06": -0.018, "PBEsol": -0.02}, "r2SCAN": {"without_the_guest": {"stacking": "hexagonal", "neighbours_ang": "4 Te at 2.652", "bader_charge_e": 0.61}, "neighbours_ang": "4 Te at 2.799", "move_off_the_site_ang": 0.0, "bader_charge_e": 0.59, "gap_on_a_mesh_that_misses_the_band_edges_eV": 2.46}}, {"height_ang": -3.1, "segregation_energy_eV": {"r2SCAN": -0.013, "HSE06": -0.011, "PBEsol": -0.012}, "r2SCAN": {"without_the_guest": {"stacking": "hexagonal", "neighbours_ang": "3 Te at 2.649, 1 Te at 2.656", "bader_charge_e": 0.61}, "neighbours_ang": "3 Te at 2.795, 1 Te at 2.800", "move_off_the_site_ang": 0.0, "bader_charge_e": 0.59, "gap_on_a_mesh_that_misses_the_band_edges_eV": 2.46}}, {"height_ang": 3.99, "segregation_energy_eV": {"r2SCAN": -0.008}, "r2SCAN": {"without_the_guest": {"stacking": "cubic", "neighbours_ang": "4 Te at 2.648", "bader_charge_e": 0.61}, "neighbours_ang": "4 Te at 2.796", "move_off_the_site_ang": 0.0, "bader_charge_e": 0.59, "gap_on_a_mesh_that_misses_the_band_edges_eV": 2.46}}, {"height_ang": 11.05, "segregation_energy_eV": {"r2SCAN": 0.0}, "r2SCAN": {"without_the_guest": {"stacking": "cubic", "neighbours_ang": "4 Te at 2.648", "bader_charge_e": 0.61}, "neighbours_ang": "4 Te at 2.794", "move_off_the_site_ang": 0.0, "bader_charge_e": 0.58, "gap_on_a_mesh_that_misses_the_band_edges_eV": 2.46}}, {"height_ang": -13.7, "role": "the reference", "stands_at_eV": 0.0, "r2SCAN": {"without_the_guest": {"stacking": "cubic", "neighbours_ang": "4 Te at 2.648", "bader_charge_e": 0.61}, "neighbours_ang": "4 Te at 2.794", "move_off_the_site_ang": 0.0, "bader_charge_e": 0.58, "gap_on_a_mesh_that_misses_the_band_edges_eV": 2.46}}], "change_in_the_fault's_energy_for_each_percent_of_those_sites_mJ_per_m2": {"about": "It's an estimate for dilute guests spread at random, with no segregation. One part sums the energies on the 3 atomic planes of Zn nearest the fault, and is uncertain by about 0.1, from the reference alone. The other is from the clean fault's energies in the DFT code under biaxial strains of ±2%, as each per cent changes the lattice by +0.072%, taken as alike along all axes.", "r2SCAN": -0.2, "its_parts": {"from_the_sites": -0.4, "from_the_lattice": 0.3}}, "relaxation_volume_at_the_reference_from_the_cell's_pressure_r2SCAN_ang3": 12.3, "clean_fault_r2SCAN": {"energy_mJ_per_m2": 22.3, "expansion_along_the_normal_ang": 0.034, "volume_for_each_site_ang3": 28.61}, "perfect_crystal_r2SCAN": {"space_group": "F-43m (216)", "unstrained_cell_to_which_the_indices_refer": {"a_ang": 6.114, "b_ang": 6.114, "c_ang": 6.114, "alpha": 90.0, "beta": 90.0, "gamma": 90.0}, "bulk_modulus_at_fixed_shape_and_sites_GPa": 50, "unstrained_gap_eV": 1.8}, "structures_r2SCAN": {"about": "The atoms are those nearest the guest, in Å from it, with z along the fault's normal.", "cell_ang": [[12.97, -7.488, 0.0], [0.0, 14.977, 0.0], [0.0, 0.0, 28.275]], "at_a_height_of_0.45_ang": ["Cd 0.000 0.000 0.000", "Te -2.281 -1.317 -0.945", "Te 0.000 2.635 -0.945", "Te 2.282 -1.317 -0.945", "Te 0.000 0.000 2.800", "Zn 2.179 3.781 -0.002", "Zn 4.364 -0.003 -0.002", "Zn -2.185 -3.778 -0.002", "Zn 2.184 -3.778 -0.002", "Zn -4.364 -0.003 -0.002", "Zn -2.180 3.781 -0.002", "Zn -2.184 -1.261 3.574", "Zn 0.000 2.522 3.574", "Zn 2.184 -1.261 3.574", "Zn 0.000 2.520 -3.588", "Zn -2.182 -1.260 -3.589", "Zn 2.182 -1.260 -3.588", "Te 0.000 0.000 -4.425"], "at_the_reference": ["Cd 0.000 0.000 0.000", "Te 2.279 1.316 -0.937", "Te 0.000 -2.632 -0.937", "Te -2.279 1.316 -0.937", "Te 0.000 0.000 2.795", "Zn 4.362 0.001 -0.001", "Zn 2.182 3.778 -0.001", "Zn -2.181 -3.779 -0.001", "Zn 2.180 -3.779 -0.001", "Zn -4.363 0.002 -0.002", "Zn -2.183 3.778 -0.002", "Zn -2.184 -1.261 3.566", "Zn 2.184 -1.260 3.566", "Zn 0.000 2.522 3.565", "Zn 2.183 1.261 -3.571", "Zn 0.000 -2.521 -3.571", "Zn -2.183 1.261 -3.572"]}, "run_times": ["r²SCAN relaxation of the perfect crystal, in the DFT code (2 atoms): 9 s on 8 vCPUs (AMD EPYC).", "r²SCAN relaxation of a fault, with single points of it and of the perfect crystal, in the DFT code (16 atoms): 59 s on 16 vCPUs (AMD EPYC).", "a search of a guest's sites and forms on the learned potential PET-MAD (192 atoms): 93 s on 16 vCPUs (AMD EPYC).", "r²SCAN runs of the wide cell without a guest, in the DFT code, 2 runs (192 atoms): 82 to 347 s each on 16 vCPUs (AMD EPYC 9755, Intel Xeon).", "r²SCAN relaxation and single point of a guest at one site, in the DFT code, 5 runs (192 atoms): 408 to 673 s each on 16 vCPUs (AMD EPYC, Intel Xeon).", "HSE06 single points on r²SCAN's structures, in the DFT code (192 atoms): 3,479 s on 32 vCPUs (AMD EPYC 9755).", "PBEsol search for the perfect crystal's volume, in the DFT code (2 atoms): 5 s on 8 vCPUs (AMD EPYC).", "PBEsol single points on r²SCAN's structures, in the DFT code, 3 runs (192 atoms): 223 to 513 s each on 16 vCPUs (AMD EPYC, Intel Xeon)."]}